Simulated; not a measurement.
{"formula": "NaY(SO4)2", "space_group": "P2_1/m", "property": "effective masses", "method": {"name": "r²SCAN without spin–orbit coupling or phonons, as the bare bands' conductivity masses, averaged over each edge's carriers at 300 K", "program": "The DFT code and BoltzTraP2 26.3.1", "known_error": "We have no test on bands as narrow as its holes', whose masses depend strongly on the functional, and whose real carriers often hop as small polarons, while in our tests the electrons' masses of 12 semiconductors were 8% off HSE06's."}, "notes": ["A carrier's mass is the harmonic mean over directions.", "The distance to the next band is the least at one k-point, among the states within 0.1 eV of the edge.", "Values are capped at 50 mₑ. A heavier mass is only rough, and the interpolation's noise can make it far too light.", "Coordinates of k are in the reciprocal axes of the conventional cell.", "The remaining notes are on the crystal's structure and ground state.", "The gap in r²SCAN is typically 20 to 30% too narrow, by our tests."], "values": {"electron_mass_mₑ": 2.8, "electron_masses_by_direction_mₑ": {"along b": 1.1, "along a": 4.8, "normal to the ab plane": "over 50"}, "electron_density_of_states_mass_mₑ": 6.6, "effective_density_of_conduction_states_at_300_K_per_cm3": 4.3e+20, "conduction_bottom_at": "zone-boundary point k = (0, 0.5, 0.5)", "distance_to_the_next_conduction_band_eV": 0.0, "hole_mass_mₑ": 5.3, "hole_masses_by_direction_mₑ": {"along a": 1.9, "normal to the ab plane": 27, "along b": "over 50"}, "hole_density_of_states_mass_mₑ": 10, "effective_density_of_valence_states_at_300_K_per_cm3": 8.4e+20, "valence_top_at": "zone-boundary point k = (0.5, 0, 0)", "distance_to_the_next_valence_band_eV": 0.0}, "structure": {"cell": {"a": 4.671, "b": 6.898, "c": 9.527, "beta": 97.32}, "sites": [["Na", "2e", 0.1348, 0.25, 0.3457], ["Y", "2e", 0.1516, 0.25, 0.8188], ["S", "2e", 0.6398, 0.25, 0.0719], ["S", "2e", 0.6658, 0.25, 0.5867], ["O", "2e", 0.322, 0.25, 0.0651], ["O", "2e", 0.3616, 0.25, 0.6171], ["O", "2e", 0.6707, 0.25, 0.435], ["O", "2e", 0.7, 0.25, 0.9209], ["O", "4f", 0.1801, 0.5802, 0.3418], ["O", "4f", 0.2334, 0.5773, 0.8544]], "relaxed_in": "r²SCAN", "starting_structure": "a guess, made by putting other elements into another crystal's structure, and relaxing or resizing it with learned potentials"}, "ground_state": {"method": "r²SCAN", "program": "dft", "energy_above_hull_meV_per_atom": 0, "magnetic_order": "none"}, "notes_on_the_results": {"notes": ["Electrons, whose edge lies at the zone-boundary point k = (0, 0.5, 0.5): 1.15 mₑ along b, 4.83 along a and 73 normal to the ab plane, with a harmonic mean of 2.75. Their density-of-states mass, with all bands and valleys, is 6.63 mₑ. Two bands meet at the edge, to within 5 meV.", "Holes, whose edge lies at the zone-boundary point k = (0.5, 0, 0): 1.89 mₑ along a, 27.0 normal to the ab plane and 190 along b, with a harmonic mean of 5.25. Their density-of-states mass, with all bands and valleys, is 10.4 mₑ. At the edge's own wavevector, the next band lies 0.02 eV lower. Among the states within 0.1 eV of the edge, that vertical distance falls to zero."]}, "run_times": {"this_property": ["r²SCAN single point with band energies, 6 runs (24 atoms, 30 k-points): from 5 s (bands at 57 k-points) to 27 s (bands at 251 k-points) on 16 vCPUs, summing to 83 s.", "r²SCAN single point with band energies (24 atoms, 30 k-points, bands at 1 k-point): 13 s on 4 vCPUs (Intel Xeon).", "BoltzTraP2, band interpolation and Boltzmann transport (24 atoms, 8 bands, 752 irreducible k-points): 48 s on 4 vCPUs (AMD EPYC).", "Together these used 26 vCPU-minutes."]}}